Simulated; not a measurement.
{"reaction": "IrCp(CO) + SiH2Cl2 → IrH(SiHCl2)Cp(CO)", "what": "Oxidative addition in the gas: the metal inserts into the Si–H bond of SiH2Cl2.", "abbreviations": {"Cp": "cyclopentadienyl, C5H5"}, "about": "One reaction of two uncharged molecules in the gas. The first is a precursor for atomic layer or chemical vapour deposition, a fragment of one or the product of its earlier exchanges, and the other a co-reactant, etchant, by-product or radical that it may meet. Such reactions run where doses overlap, and are only analogues of those on a surface. The reaction was listed by rule, so the same pair may react faster in another way, and its molecules may never have been made. Each is taken as a monomer, though some, such as BH3 and many of Al's, dimerise. Formulas show which atoms are joined, and no multiple bonds.", "method": {"program": "PySCF 2.15.1, in Gaussian basis sets with density fitting. Elements beyond Kr have scalar-relativistic core potentials, and lighter ones no relativity.", "search": "The learned potential OrbMol-v2 searched each molecule's shapes, conformers and spins. It sought the path from random guesses with the bonds half made, and by drawing the free molecules together, and followed each saddle down on both sides. Isomers of one complex are taken to interconvert freely.", "structures": "The lowest few forms of each molecule and the lowest path's saddles were relaxed in ωB97X-D3(BJ), in def2-TZVP with def2-SVP on C and H. So were that path's intermediates, and the reactants' complex and the deepest one where the potential binds them by over 34 kJ/mol, in one whole spin. That functional also gave the harmonic vibrations (by finite differences), the dipoles, the Mayer bond orders and the Hirshfeld charges, whose free atoms are spherical, spin-restricted Hartree–Fock ones.", "energies": "Single points on those structures in def2-TZVPD, with no counterpoise correction. ωB97M-V is the main method, and each molecule has the spin that is lowest in it. Open shells are unrestricted, and so is a singlet saddle, pair's complex or molecule with a partly filled d shell, where ωB97X-D3(BJ) finds that lower. Those states were tested for stability only in that functional, from which the others start. The d⁰ molecules of Cr, Ru and Os were tested too, unless a doubt says otherwise, but are taken as open shells only where all four functionals prefer that by 8 kJ/mol or more, since exact exchange favours it. Other singlet molecules are restricted and untested. r²SCAN has no exact exchange, and usually puts barriers too low. Spin–orbit coupling is left out, but for the levels of free O, OH and halogen atoms, which are from separate first-order PBE0 runs in our DFT code.", "thermal_terms": "Ideal gases at 1 bar, of rigid rotors with unscaled harmonic vibrations, each in one conformer. The entropy of modes under about 100 cm⁻¹ is damped by Grimme's formula. All the methods share these terms.", "rates": "Transition-state theory from the free reactants over each saddle, with Eckart's tunnelling. That is in series with their meeting, as hard spheres 5 Å across, and with the products' parting, by detailed balance with such a meeting (or for a single product, with its falling apart at kT/h). They're forward rates, in the limit of high pressure, with any complex in a steady state. An error of 10 kJ/mol changes one eightfold at 300 °C. The shared entropies' error can be tenfold too, and isn't in the spread."}, "known_errors": ["Against measurements on small molecules, ωB97M-V missed three of our five marks. Its reaction enthalpies are off by 7 kJ/mol on average (8%) in 27 cases with no transition metal, which passed, and by 20 (24%) in 14 with one, which missed. Its 16 rates of abstraction are off threefold on average, which passed. Its 12 other rates are off twentyfold, and their changes between like cases by 106%, which missed. The worst are its only two of transition metals: Ti(NMe2)4 with NH3 is ten million times too slow, for no known reason, and Fe(CO)4 with H2, which changes spin, 20,000 times too fast. Its 20 activation energies are off by 7 kJ/mol (42%), which missed. In that order CCSD(T), which lacks that Ti case, is off by 6%, 16%, elevenfold, eightfold and 21%. Four more cases have no calculated rate. Nearly all the rates are of silanes and germanes, and none is of Mo, W, Ru, Rh or Ir, nor of an exchange between centres, a silylation, an addition to an oxo or a transfer of O.", "In 47 random cases with a rate, most of them small, a separate search from other random starts gave one over ten times higher in 1 (2%), by 300,000 times, and over ten times lower in 2.", "DFT refines only the potential's lowest saddle for a stage, unless that fails. "], "molecules": {"IrCp(CO)": {"spin": "triplet", "other_spins_over_it_kJ_mol": {"singlet, as one determinant that mixes spins (⟨S²⟩ is 0.56 in ωB97M-V), so the pure spin's gap can be twice this": {"ωB97M-V": 9.7, "PW6B95-D3(BJ)": 6.1, "PBE0-D3(BJ)": 8.6, "r²SCAN-D4": 11.7}}, "charges_e": ["Ir +0.03"], "dipole_D": 2.92, "symmetry_number": 1}, "SiH2Cl2": {"spin": "singlet", "reacting_bonds": ["Si–H 1.47 Å, order 0.94"], "charges_e": ["Si +0.35"], "dipole_D": 1.23, "symmetry_number": 2}, "IrH(SiHCl2)Cp(CO)": {"spin": "singlet", "reacting_bonds": ["Ir–Si 2.30 Å, order 0.92", "Ir–H 1.59 Å, order 0.82"], "charges_e": ["Ir +0.06"], "dipole_D": 5.03, "symmetry_number": 1}}, "the_parted_bond_in_the_product": "Si–H 2.50 Å, order 0.10", "reaction_enthalpy_at_298_K_kJ_mol": {"ωB97M-V": -324.0, "PW6B95-D3(BJ)": -314.1, "PBE0-D3(BJ)": -325.5, "r²SCAN-D4": -315.7, "range": "11.4 kJ/mol, 4% of their mean size", "signs": "agree"}, "of_which_zero_point_kJ_mol": 7.9, "reaction_entropy_at_298_K_J_mol_K": -190.6, "ωB97M-V_reaction_free_energy_at_1_bar_kJ_mol": {"100 °C": -252.1, "200 °C": -232.0, "300 °C": -212.0, "400 °C": -192.1}, "paths": [{"whole_spin": "singlet", "tries": 72, "path": "The lowest found. A lower one may exist.", "stages": [{"no_barrier": "On the potential the free reactants can fall together into the product with no barrier. ωB97X-D3(BJ) single points at 20 places on that approach, from +11 to -359 kJ/mol over those molecules in their lowest spins, show none over 4 kJ/mol, though one between two of them wouldn't show, and that functional and basis tend to bind more than ωB97M-V does."}]}, {"whole_spin": "triplet", "tries": 244, "path": "The lowest found. A lower one may exist.", "stages": [{"saddle_between": "the reactants' complex and the product, by descents in DFT", "imaginary_mode_cm-1": "83i", "enthalpy_over_the_free_reactants_at_298_K_kJ_mol": {"ωB97M-V": -2.2, "PW6B95-D3(BJ)": -8.0, "PBE0-D3(BJ)": -13.1, "r²SCAN-D4": -12.8, "range": "10.9 kJ/mol, 121% of their mean size", "signs": "agree"}, "of_which_zero_point_kJ_mol": -1.1, "entropy_at_298_K_J_mol_K": -170.5, "parting": ["Si–H 1.54 Å, order 0.76"], "forming": ["Ir–Si 2.70 Å, order 0.37", "Ir–H 1.92 Å, order 0.19"], "charge_on_the_first_reactants_atoms_e": 0.09, "spin_on_them": 1.77, "structure_Å": "Ir 0.00 0.00 0.00; C 2.09 1.11 0.29; H 2.45 1.44 1.26; C 1.41 1.89 -0.67; H 1.10 2.93 -0.54; C 1.07 1.05 -1.77; H 0.53 1.34 -2.67; C 1.67 -0.24 -1.55; H 1.64 -1.08 -2.24; C 2.26 -0.22 -0.25; H 2.82 -1.03 0.21; C -1.61 0.79 0.53; O -2.59 1.32 0.81; Cl -1.98 -3.80 -1.40; Si -1.59 -1.77 -1.28; H -0.36 -1.85 -0.35; H -2.86 -1.19 -0.84; Cl -1.19 -1.21 -3.21"}], "lowest_complexes_found": [{"what": "an intermediate with both the old and the new bonds, off the path that was found", "enthalpy_over_the_free_reactants_at_298_K_kJ_mol": {"ωB97M-V": -11.6, "PW6B95-D3(BJ)": -21.4, "PBE0-D3(BJ)": -28.4, "r²SCAN-D4": -30.7, "range": "19.1 kJ/mol, 83% of their mean size", "signs": "agree"}, "entropy_at_298_K_J_mol_K": -166.9, "parting": ["Si–H 1.62 Å, order 0.66"], "forming": ["Ir–Si 2.36 Å, order 0.68", "Ir–H 2.03 Å, order 0.20"], "other_bonds_between_the_two": ["Ir–Cl 3.05 Å, order 0.16"], "charge_on_the_first_reactants_atoms_e": 0.21, "spin_on_them": 1.47}]}], "rates": {"whole_spin": "singlet", "no_saddle": "The methods enter only by the reaction's free energy, so their agreement says nothing of the rate's error.", "°C": [100, 200, 300, 400], "log10_rate_constant_cm3_per_molecule_and_s": {"hard spheres": [-9.6, -9.5, -9.5, -9.5]}, "ωB97M-V_log10_chance_per_collision": [0.0, 0.0, 0.0, 0.0], "ωB97M-V_limited_at_300_°C_by": "the reactants' meeting, so this is only a ceiling, and the need to line up can make the real rate far lower"}, "doubts": ["A single product has to lose its energy in collisions, so at a reactor's low pressure the rate can be far lower, or the product may fall apart in another way.", "An open 5d shell has strong spin–orbit coupling, which is left out, and can move these energies by tens of kJ/mol.", "Some of these results are doubtful; see the notes after them."], "notes_on_the_results": {"doubts": ["The rate is the singlet path's, which the reactants in their lowest spins can reach only by a change of spin. That crossing wasn't calculated, and can make it far slower.", "The triplet path, which the reactants enter with no crossing, gives a log10 rate constant of -15.0 at 300 °C in ωB97M-V, which is what would remain if they never crossed on the way in."]}, "run_times": ["search over shapes, conformers and spins, with the learned potential OrbMol-v2, 3 runs (5 to 18 atoms): 13 to 139 s each on 4 vCPUs (AMD EPYC, Intel Xeon).", "ωB97X-D3(BJ) relaxations and vibrations, and single points in four functionals, in PySCF (13 atoms): 1,896 s on 8 vCPUs (AMD EPYC).", "ωB97X-D3(BJ) relaxations and vibrations, and single points in four functionals, in PySCF (5 atoms): 66 s on 4 vCPUs (AMD EPYC).", "ωB97X-D3(BJ) relaxations and vibrations, and single points in four functionals, in PySCF (18 atoms): 1,715 s on 16 vCPUs (AMD EPYC).", "search for a reaction's path, with the learned potential OrbMol-v2, 3 runs (18 atoms): 347 to 1,325 s each on 16 vCPUs (AMD EPYC).", "ωB97X-D3(BJ) single points along a path, in PySCF (18 atoms): 1,561 s on 16 vCPUs (AMD EPYC).", "ωB97X-D3(BJ) saddle search and vibrations, and single points in four functionals, in PySCF (18 atoms): 5,254 s on 16 vCPUs (Intel Xeon).", "ωB97X-D3(BJ) relaxation of a complex, its vibrations, and single points in four functionals, in PySCF (18 atoms): 3,687 s on 16 vCPUs (AMD EPYC)."]}